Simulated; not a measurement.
{"formula": "SrMg3GeN4", "space_group": "I4_1/a", "property": "effective masses", "method": {"name": "r²SCAN without spin–orbit coupling or phonons, as the bare bands' conductivity masses, averaged over each edge's carriers at 300 K", "program": "The DFT code and BoltzTraP2 26.3.1", "known_error": "In our tests against HSE06 with spin–orbit coupling, r²SCAN's mean masses were 8% off for the electrons of 12 semiconductors and 13% off for the holes of nine, which were mostly too light."}, "notes": ["A carrier's mass is the harmonic mean over directions.", "The distance to the next band is the least at one k-point, among the states within 0.1 eV of the edge.", "Coordinates of k are in the reciprocal axes of the conventional cell.", "The remaining notes are on the crystal's structure and ground state.", "The gap in r²SCAN is typically 20 to 30% too narrow, by our tests."], "values": {"electron_mass_mₑ": 0.27, "electron_masses_by_direction_mₑ": {"in the ab plane": 0.26, "along c": 0.28}, "electron_density_of_states_mass_mₑ": 0.26, "effective_density_of_conduction_states_at_300_K_per_cm3": 3.4e+18, "conduction_bottom_at": "Γ", "distance_to_the_next_conduction_band_eV": 0.66, "hole_mass_mₑ": 2.8, "hole_masses_by_direction_mₑ": {"in the ab plane": 2.7, "along c": 2.9}, "hole_density_of_states_mass_mₑ": 4.4, "effective_density_of_valence_states_at_300_K_per_cm3": 2.3e+20, "valence_top_at": "near k = (0, 0, 0.83)", "distance_to_the_next_valence_band_eV": 0.0}, "structure": {"origin_choice": 2, "cell": {"a": 11.748, "c": 13.62}, "sites": [["Sr", "16f", 0.2417, 0.0061, 0.3192], ["Mg", "16f", 0.0108, 0.3975, 0.8177], ["Mg", "16f", 0.0225, 0.4096, 0.5605], ["Mg", "16f", 0.0257, 0.4066, 0.0625], ["Ge", "16f", 0.0314, 0.4221, 0.3083], ["N", "16f", 0.056, 0.091, 0.4238], ["N", "16f", 0.0615, 0.0777, 0.1955], ["N", "16f", 0.0793, 0.0771, 0.6856], ["N", "16f", 0.087, 0.0839, 0.945]], "relaxed_in": "r²SCAN", "starting_structure": "a guess, made by putting other elements into another crystal's structure, and relaxing or resizing it with learned potentials"}, "ground_state": {"method": "r²SCAN", "program": "dft", "energy_above_hull_meV_per_atom": 0, "magnetic_order": "none"}, "run_times": {"this_property": ["r²SCAN single point with band energies, 6 runs (72 atoms, 16 k-points): from 24 s (bands at 14 k-points) to 8.3 min (bands at 320 k-points) on 16 vCPUs, summing to 22 min.", "BoltzTraP2, band interpolation and Boltzmann transport (72 atoms, 17 bands, 411 irreducible k-points): 9 s on 4 vCPUs (AMD EPYC).", "Together these used 6.0 vCPU-hours."]}}